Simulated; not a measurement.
{"material": "Pbcn CaNb₂O₆(100) on Fdd2 Au₂O₃(010)", "family": "junctions of semiconductors and insulators", "design": {"substrate": "Au2O3", "film": "CaNb2O6", "fit": 1}, "method": "One abrupt interface between two stoichiometric slabs in vacuum, at 0 K, with the film strained to the substrate. Indices are on the axes of each space group's standard setting. Each crystal was relaxed beforehand in r²SCAN+rVV10 in VASP. The learned potential PET-MAD ranked its faces and endings, and with D3 chose the arrangement, and but for magnetic metals and some other magnets set the film's thinning and inner displacements and each slab's far face, which DFT holds as they are. r²SCAN+rVV10 in our DFT code (PAW, 480 eV, dipole correction) relaxed up to 6 Å on each side of the interface, and the same atoms of each slab alone, for up to three pairs of endings. The values are those of the pair with the highest work of separation less the cost of its two cuts, which is the potential's less what the bare slabs gain in DFT. Band edges are those of the unstrained bulk crystals in HSE06, plus any spin–orbit shift from r²SCAN in VASP, lined up by the atoms' potentials in each slab's middle, and followed to the interface along any field there.", "check_against_measurements": {"summary": "The valence offsets were compared with published measurements on 103 pairs, whatever face was measured, and the conduction offsets on 40, many of them derived from measured gaps. They were 0.91 and 0.93 eV off (root mean square). Half of the valence offsets were within 0.38 eV, but 19 missed by over 1 eV, and the worst by 3.9 eV. Sorted afterwards, those with a face that is said to be made neutral by a partly filled plane, or with a warning of a field, did no better than predicting no change, and those with a gap of over 6 eV were about 1.2 eV off. The work and the dipole are unchecked. About a fifth of the library was added after this comparison: most of its magnets, ordered alloys and semimetals, every crystal of over 24 atoms, and those with Pr, Nd or a noble gas.", "properties": {"valence offset": {"bar": "missed, with a mean error in a change of 0.92 eV, against a bar of 0.35 and 1.76 for predicting no change", "least_change_taken_as_resolved": "0.95 eV"}, "conduction offset": {"bar": "missed, with a mean error in a change of 0.70 eV, against a bar of 0.35 and 1.42 for predicting no change", "least_change_taken_as_resolved": "0.95 eV"}}}, "known_limit": "Our DFT code often warns that a k-mesh, which is shifted off Γ, lacks the crystal's symmetry. For 107 bulk crystals with that warning, the HSE06 gaps were within 0.1 eV of VASP's. Its effect on the slabs is untested.", "warnings": ["Only those faces of CaNb₂O₆ that have small cells were tried, so it may have one of lower energy.", "Nothing tests how far the two crystals would react in time, or whether this interface could be grown. Other faces, endings or oxygen contents can give very different values."], "caution": "Some of these results are doubtful; see the notes after them.", "substrate": {"formula": "Au2O3", "space_group": "Fdd2", "lattice_lengths_A": [10.542, 12.862, 3.847], "face": "(010)", "cells_in_the_ending": 1, "outer_planes_before_relaxing": "O, Au at 0.5 Å, O at 1.1 Å, Au at 1.6 Å", "on_the_relaxed_bare_face": "each element's outermost atom lies at a depth of 0.0 Å for O and 0.5 Å for Au", "hse06_gap_eV": 2.5, "r2scan_rvv10_gap_without_spin_orbit_coupling_eV": 1.28, "spin_orbit_coupling_included": true, "bare_ionisation_energy_eV": 7.56, "bare_electron_affinity_eV": 5.06}, "film": {"formula": "CaNb2O6", "space_group": "Pbcn", "lattice_lengths_A": [14.981, 5.737, 5.206], "face": "(100)", "cells_in_the_ending": 1, "outer_planes_before_relaxing": "Ca, O₄ at 1.4 Å, Nb₂ at 2.5 Å (the cut goes through a plane of Ca₂, and leaves it partly filled, with Ca)", "on_the_relaxed_bare_face": "each element's outermost atom lies at a depth of 0.0 Å for Ca, 0.7 Å for O and 1.9 Å for Nb", "note": "The lattice lengths are the unstrained crystal's, and the bare levels the strained film's.", "hse06_gap_eV": 5.28, "r2scan_rvv10_gap_without_spin_orbit_coupling_eV": 4.18, "spin_orbit_coupling_included": true, "bare_ionisation_energy_eV": 4.8, "bare_electron_affinity_eV": -0.48}, "fit": "2 cells of CaNb₂O₆(100) on 3 of Au₂O₃(010), with [01-1] along [103], in 60.8 Å² and 213 atoms; the film is strained by +1.2% and +0.6% in the plane and −0.8% along its normal", "values": {"valence_offset_eV": -0.45, "conduction_offset_eV": 2.34, "work_of_separation_J_per_m2": 1.39, "shortest_distance_across_A": 2.05, "interface_dipole_eV": -3.21, "alignment": "straddling (type I), with the lower conduction edge in Au₂O₃ and the higher valence edge in Au₂O₃"}, "standard_errors": {}, "definitions": {"valence_offset_eV": "The film's valence edge less the substrate's.", "conduction_offset_eV": "The film's conduction edge less the substrate's.", "work_of_separation_J_per_m2": "The energy to part the interface into two relaxed slabs, with the film still strained.", "shortest_distance_across_A": "The shortest distance between an atom of the substrate and one of the film.", "interface_dipole_eV": "How far joining raises the film's levels against the substrate's, from where a common vacuum level puts them."}, "search": ["the learned potential PET-MAD, with D3's dispersion, relaxed 32 placings, and has a work of separation of 1.57 J/m² for this one", "Au₂O₃ ends, before relaxing and in one cell of its face, in O, Au at 0.5 Å, O at 1.1 Å, Au at 1.6 Å", "CaNb₂O₆ ends, before relaxing and in one cell of its face, in Ca, O₄ at 1.4 Å, Nb₂ at 2.5 Å (the cut goes through a plane of Ca₂, and leaves it partly filled, with Ca)"], "other_endings": [], "bonding": "shortest distance across 2.05 Å (O–Au, the film's atom first); contacts within 1.17 times their covalent radii and 0.7 Å of both atoms' shortest: O–Au 3.3 per nm² at 2.05–2.17 Å, Ca–O 8.2 per nm² at 2.30–2.65 Å, Ca–Au 1.6 per nm² at 2.87 Å", "structure": {"cell_A": [[-5.77, -5.271, 0.0], [5.77, -5.271, 0.0], [0.0, 0.0, 57.6]], "symbols": "O Au O Au O O Au O Au O O Au O Au O O Au O Au O O Au O Au O O Au O Au O O Au O Au O O Au O Au O O Au O Au O O Au O Au O O Au O Au O O Au O Au O O Au O Au O O Au O Au O O Au O Au O O Au O Au O O Au O Au O O Au O Au O O Au O Au O O Au O Au O O Au O Au O Ca O O O O Nb Nb O O O O Nb Nb O O O O Ca Ca O O O O Nb Nb O O O O Nb Nb O O O O Ca Ca O O O O Nb Nb O O O O Nb Nb O O O O Ca Ca O O O O Nb Nb O O O O Nb Nb O O O O Ca Ca O O O O Nb Nb O O O O Nb Nb O O O O Ca Ca O O O O Nb Nb O O O O Nb Nb O O O O Ca", "substrate_atoms": 105, "positions_from_the_learned_potential_A": [[-2.75, -2.61, 6.84], [-1.36, -3.88, 7.36], [-0.0, -5.28, 7.63], [2.69, -6.69, 8.36], [-0.6, -2.82, 8.99], [2.38, -5.45, 10.0], [-0.05, -4.04, 10.48], [-2.64, -2.64, 11.07], [-0.03, -1.23, 11.64], [0.48, -5.08, 12.12], [-0.48, -2.44, 13.22], [0.94, -3.87, 13.69], [-1.66, -5.27, 14.28], [-0.98, -1.4, 14.86], [-2.4, -2.83, 15.34], [4.33, -5.46, 16.43], [-1.94, -4.04, 16.9], [-0.7, -2.64, 17.49], [3.83, -6.51, 18.08], [-1.44, -5.08, 18.55], [-2.4, -2.44, 19.65], [-0.98, -3.87, 20.12], [0.26, -5.27, 20.71], [2.86, -6.67, 21.3], [-0.48, -2.83, 21.77], [2.41, -5.46, 22.86], [-0.03, -4.03, 23.35], [-2.67, -2.6, 23.96], [-0.02, -1.24, 24.52], [0.45, -5.06, 25.0], [-0.5, -2.39, 26.13], [0.88, -3.89, 26.62], [-1.95, -5.27, 26.99], [-1.04, -1.53, 27.9], [-2.48, -2.84, 28.1], [1.09, -2.61, 6.84], [2.49, -3.88, 7.36], [3.84, -5.28, 7.63], [0.76, -1.42, 8.36], [-2.52, -8.09, 8.99], [-5.31, -5.45, 10.0], [3.8, -4.04, 10.48], [1.21, -2.64, 11.07], [-1.95, -6.51, 11.64], [4.33, -5.08, 12.12], [-2.4, -7.71, 13.22], [-0.98, -9.14, 13.69], [2.18, -5.27, 14.28], [-2.91, -6.67, 14.86], [1.44, -2.83, 15.34], [-3.36, -5.46, 16.43], [1.9, -4.04, 16.9], [-2.62, -7.91, 17.49], [-3.87, -6.51, 18.08], [2.41, -5.08, 18.55], [1.44, -2.44, 19.65], [2.86, -3.87, 20.12], [4.11, -5.27, 20.71], [0.94, -1.4, 21.3], [-2.4, -8.1, 21.77], [-5.29, -5.46, 22.86], [3.85, -4.04, 23.35], [1.23, -2.65, 23.96], [-1.91, -6.52, 24.51], [4.4, -5.08, 25.0], [-2.23, -7.78, 26.12], [-0.68, -9.16, 26.52], [2.16, -5.16, 27.47], [-3.44, -6.58, 27.36], [1.33, -2.79, 28.15], [-0.83, -7.88, 6.84], [0.56, -9.15, 7.36], [-3.85, -5.28, 7.63], [-1.16, -6.69, 8.36], [1.33, -8.09, 8.99], [-1.47, -5.45, 10.0], [-3.89, -4.04, 10.48], [-0.72, -7.91, 11.07], [1.9, -6.51, 11.64], [-3.36, -5.08, 12.12], [1.44, -7.71, 13.22], [-2.91, -3.87, 13.69], [-5.51, -5.27, 14.28], [0.94, -6.67, 14.86], [-0.48, -8.1, 15.34], [0.48, -5.46, 16.43], [-0.02, -9.31, 16.9], [1.22, -7.91, 17.49], [-0.02, -6.51, 18.08], [-5.29, -5.08, 18.55], [-0.48, -7.71, 19.65], [0.94, -9.14, 20.12], [-3.59, -5.27, 20.71], [-0.98, -6.67, 21.3], [1.44, -8.1, 21.77], [-1.44, -5.46, 22.86], [-3.88, -4.02, 23.32], [-0.66, -7.92, 23.93], [1.87, -6.44, 24.54], [-3.4, -5.07, 24.92], [1.39, -7.48, 26.2], [-3.01, -3.74, 26.46], [-5.34, -5.43, 27.6], [0.96, -6.65, 28.03], [-0.33, -8.14, 28.16], [-1.31, -7.51, 50.76], [0.54, -6.7, 49.99], [-0.6, -4.09, 49.87], [-3.18, -3.32, 49.79], [-2.49, -6.06, 49.7], [1.78, -7.17, 48.81], [-1.87, -4.55, 48.71], [2.04, -5.43, 47.63], [-2.07, -8.09, 47.58], [0.81, -8.08, 47.4], [-0.82, -5.45, 47.35], [1.06, -4.53, 46.22], [-1.06, -7.17, 46.22], [0.4, -6.04, 45.23], [-0.38, -8.68, 45.24], [2.33, -3.99, 45.08], [-2.32, -6.63, 45.08], [1.6, -7.45, 43.77], [-1.6, -4.8, 43.77], [-2.34, -8.26, 42.46], [2.31, -5.61, 42.46], [-0.41, -6.2, 42.3], [0.37, -3.56, 42.3], [-1.09, -7.71, 41.31], [1.05, -5.08, 41.32], [-0.84, -4.17, 40.17], [0.78, -6.8, 40.16], [-2.11, -6.8, 39.94], [2.04, -4.17, 39.94], [-1.84, -5.08, 38.79], [1.8, -7.71, 38.79], [-2.51, -3.56, 37.81], [2.47, -6.2, 37.8], [-0.58, -5.62, 37.65], [0.55, -8.26, 37.65], [1.28, -4.8, 36.33], [-1.29, -7.45, 36.34], [0.56, -6.63, 35.03], [-0.56, -3.98, 35.02], [-3.27, -3.41, 34.87], [-2.49, -6.05, 34.87], [1.82, -7.17, 33.87], [-1.83, -4.51, 33.87], [2.0, -5.48, 32.76], [-2.11, -8.04, 32.77], [0.8, -8.02, 32.49], [-0.84, -5.48, 32.42], [0.95, -4.57, 31.41], [-1.05, -7.29, 31.4], [0.44, -6.0, 30.03], [-0.52, -8.9, 30.58], [2.35, -3.93, 30.63], [-2.19, -6.83, 30.11], [-1.66, -4.81, 29.22], [-1.31, -2.24, 50.76], [0.54, -1.43, 49.99], [-0.6, -9.36, 49.87], [2.59, -3.32, 49.79], [3.28, -6.06, 49.7], [1.78, -1.9, 48.81], [3.9, -4.55, 48.71], [-3.73, -5.43, 47.63], [-2.07, -2.81, 47.58], [0.81, -2.81, 47.4], [4.95, -5.45, 47.35], [-4.71, -4.53, 46.22], [-1.06, -1.9, 46.22], [0.4, -0.77, 45.23], [-0.38, -3.41, 45.24], [-3.44, -3.99, 45.08], [3.45, -6.63, 45.08], [1.6, -2.18, 43.77], [4.17, -4.8, 43.77], [-2.34, -2.99, 42.46], [-3.46, -5.61, 42.46], [-0.41, -0.93, 42.3], [0.37, -8.83, 42.3], [-1.09, -2.43, 41.31], [-4.72, -5.08, 41.32], [-0.84, -9.44, 40.17], [0.78, -1.53, 40.16], [3.66, -6.8, 39.94], [-3.73, -4.17, 39.94], [3.94, -5.08, 38.79], [1.8, -2.43, 38.79], [3.26, -3.56, 37.81], [-3.3, -6.2, 37.8], [5.19, -5.62, 37.65], [0.55, -2.99, 37.65], [-4.49, -4.8, 36.33], [-1.29, -2.18, 36.34], [0.56, -1.36, 35.03], [-0.56, -9.26, 35.02], [2.5, -3.41, 34.87], [3.28, -6.05, 34.87], [1.81, -1.88, 33.87], [3.93, -4.54, 33.91], [-3.69, -5.4, 32.84], [-2.07, -2.75, 32.67], [0.73, -2.85, 32.59], [4.89, -5.47, 32.53], [-4.68, -4.56, 31.36], [-0.96, -1.82, 31.28], [0.68, -0.98, 30.65], [-0.48, -3.44, 30.46], [-3.41, -4.0, 30.3], [4.0, -6.28, 29.74], [3.58, -3.93, 28.95]], "relaxed_positions_A": [[-2.75, -2.61, 6.84], [-1.36, -3.88, 7.36], [-0.0, -5.28, 7.63], [2.69, -6.69, 8.36], [-0.6, -2.82, 8.99], [2.38, -5.45, 10.0], [-0.05, -4.04, 10.48], [-2.64, -2.64, 11.07], [-0.03, -1.23, 11.64], [0.48, -5.08, 12.12], [-0.48, -2.44, 13.22], [0.94, -3.87, 13.69], [-1.66, -5.27, 14.28], [-0.98, -1.4, 14.86], [-2.4, -2.83, 15.34], [4.33, -5.46, 16.43], [-1.94, -4.04, 16.9], [-0.7, -2.64, 17.49], [3.83, -6.51, 18.08], [-1.44, -5.08, 18.55], [-2.4, -2.44, 19.65], [-0.98, -3.87, 20.12], [0.26, -5.27, 20.71], [2.86, -6.67, 21.3], [-0.48, -2.83, 21.77], [2.41, -5.46, 22.86], [-0.03, -4.04, 23.35], [-2.67, -2.6, 23.93], [-0.01, -1.25, 24.5], [0.46, -5.08, 25.0], [-0.49, -2.4, 26.09], [0.87, -3.9, 26.61], [-1.96, -5.26, 26.98], [-1.04, -1.54, 27.85], [-2.49, -2.82, 28.08], [1.09, -2.61, 6.84], [2.49, -3.88, 7.36], [3.84, -5.28, 7.63], [0.76, -1.42, 8.36], [-2.52, -8.09, 8.99], [-5.31, -5.45, 10.0], [3.8, -4.04, 10.48], [1.21, -2.64, 11.07], [-1.95, -6.51, 11.64], [4.33, -5.08, 12.12], [-2.4, -7.71, 13.22], [-0.98, -9.14, 13.69], [2.18, -5.27, 14.28], [-2.91, -6.67, 14.86], [1.44, -2.83, 15.34], [-3.36, -5.46, 16.43], [1.9, -4.04, 16.9], [-2.62, -7.91, 17.49], [-3.87, -6.51, 18.08], [2.41, -5.08, 18.55], [1.44, -2.44, 19.65], [2.86, -3.87, 20.12], [4.11, -5.27, 20.71], [0.94, -1.4, 21.3], [-2.4, -8.1, 21.77], [-5.29, -5.46, 22.86], [3.84, -4.05, 23.34], [1.23, -2.66, 23.94], [-1.92, -6.52, 24.52], [4.42, -5.09, 24.99], [-2.22, -7.78, 26.12], [-0.67, -9.17, 26.51], [2.13, -5.17, 27.46], [-3.44, -6.58, 27.34], [1.33, -2.8, 28.12], [-0.83, -7.88, 6.84], [0.56, -9.15, 7.36], [-3.85, -5.28, 7.63], [-1.16, -6.69, 8.36], [1.33, -8.09, 8.99], [-1.47, -5.45, 10.0], [-3.89, -4.04, 10.48], [-0.72, -7.91, 11.07], [1.9, -6.51, 11.64], [-3.36, -5.08, 12.12], [1.44, -7.71, 13.22], [-2.91, -3.87, 13.69], [-5.51, -5.27, 14.28], [0.94, -6.67, 14.86], [-0.48, -8.1, 15.34], [0.48, -5.46, 16.43], [-0.02, -9.31, 16.9], [1.22, -7.91, 17.49], [-0.02, -6.51, 18.08], [-5.29, -5.08, 18.55], [-0.48, -7.71, 19.65], [0.94, -9.14, 20.12], [-3.59, -5.27, 20.71], [-0.98, -6.67, 21.3], [1.44, -8.1, 21.77], [-1.44, -5.46, 22.86], [-3.88, -4.02, 23.31], [-0.68, -7.92, 23.94], [1.87, -6.44, 24.53], [-3.4, -5.06, 24.91], [1.4, -7.5, 26.16], [-3.01, -3.73, 26.45], [-5.32, -5.43, 27.59], [0.94, -6.66, 28.01], [-0.31, -8.16, 28.15], [-1.33, -7.49, 50.72], [0.53, -6.68, 49.96], [-0.62, -4.07, 49.83], [-3.19, -3.3, 49.76], [-2.51, -6.04, 49.67], [1.77, -7.15, 48.78], [-1.88, -4.53, 48.67], [2.02, -5.41, 47.6], [-2.08, -8.06, 47.55], [0.8, -8.06, 47.37], [-0.84, -5.43, 47.32], [1.05, -4.51, 46.19], [-1.08, -7.15, 46.19], [0.38, -6.02, 45.2], [-0.4, -8.66, 45.2], [2.31, -3.97, 45.05], [-2.34, -6.61, 45.05], [1.58, -7.43, 43.73], [-1.62, -4.77, 43.74], [-2.35, -8.24, 42.42], [2.29, -5.59, 42.43], [-0.43, -6.18, 42.27], [0.36, -3.54, 42.26], [-1.1, -7.68, 41.28], [1.03, -5.06, 41.29], [-0.86, -4.15, 40.14], [0.76, -6.78, 40.13], [-2.12, -6.78, 39.91], [2.02, -4.15, 39.9], [-1.85, -5.06, 38.75], [1.78, -7.68, 38.76], [-2.53, -3.54, 37.77], [2.45, -6.17, 37.77], [-0.59, -5.6, 37.61], [0.53, -8.24, 37.61], [1.26, -4.77, 36.3], [-1.31, -7.43, 36.3], [0.55, -6.61, 35.0], [-0.58, -3.96, 34.99], [-3.28, -3.39, 34.83], [-2.5, -6.03, 34.84], [1.8, -7.14, 33.85], [-1.85, -4.48, 33.83], [1.97, -5.44, 32.75], [-2.12, -8.03, 32.73], [0.78, -8.0, 32.45], [-0.86, -5.46, 32.38], [0.92, -4.51, 31.41], [-1.05, -7.27, 31.35], [0.39, -5.99, 30.0], [-0.54, -8.9, 30.54], [2.33, -3.95, 30.6], [-2.22, -6.84, 30.06], [-1.67, -4.8, 29.22], [-1.33, -2.22, 50.72], [0.53, -1.41, 49.96], [-0.62, -9.34, 49.83], [2.58, -3.3, 49.76], [3.26, -6.04, 49.67], [1.77, -1.87, 48.78], [3.89, -4.53, 48.67], [-3.75, -5.41, 47.6], [-2.08, -2.79, 47.55], [0.8, -2.79, 47.37], [4.93, -5.43, 47.32], [-4.72, -4.51, 46.19], [-1.08, -1.88, 46.19], [0.38, -0.75, 45.2], [-0.4, -3.39, 45.2], [-3.46, -3.97, 45.05], [3.43, -6.61, 45.05], [1.58, -2.16, 43.73], [4.15, -4.77, 43.74], [-2.35, -2.97, 42.42], [-3.48, -5.59, 42.43], [-0.43, -0.91, 42.27], [0.36, -8.81, 42.26], [-1.1, -2.41, 41.28], [-4.74, -5.06, 41.29], [-0.86, -9.42, 40.14], [0.76, -1.51, 40.13], [3.65, -6.78, 39.91], [-3.75, -4.15, 39.9], [3.92, -5.06, 38.75], [1.78, -2.41, 38.76], [3.24, -3.54, 37.77], [-3.32, -6.17, 37.77], [5.18, -5.6, 37.61], [0.53, -2.97, 37.61], [-4.51, -4.77, 36.3], [-1.31, -2.16, 36.3], [0.55, -1.34, 35.0], [-0.58, -9.23, 34.99], [2.49, -3.39, 34.83], [3.27, -6.03, 34.84], [1.81, -1.85, 33.85], [3.91, -4.51, 33.88], [-3.71, -5.38, 32.8], [-2.07, -2.75, 32.64], [0.71, -2.8, 32.54], [4.87, -5.45, 32.49], [-4.7, -4.52, 31.33], [-0.96, -1.79, 31.25], [0.68, -0.95, 30.6], [-0.49, -3.42, 30.41], [-3.42, -3.96, 30.27], [4.01, -6.26, 29.69], [3.57, -3.95, 28.94]], "largest_force_eV_per_A": 0.034}, "notes_on_the_results": {"warnings": ["Alone, the slab of Au₂O₃ has states deep in its gap, as a face that isn't fully reconstructed does. Its bare levels, the dipole and the work may therefore be far from a real surface's, and so may the line-up where the crystals hardly bond.", "CaNb₂O₆'s bare levels, and so the dipole, are those of its partly filled plane, and may be far from a real surface's. So may the line-up, where the crystals hardly bond."]}, "run_times": ["structure search with the learned potential PET-MAD and D3 (213 atoms): 670 s on 16 vCPUs (AMD EPYC).", "r²SCAN+rVV10 potentials and edges of a bulk crystal in our DFT code, 2 runs (10 to 36 atoms): 10 to 12 s each on 16 vCPUs (AMD EPYC).", "HSE06 band edges of a bulk crystal in our DFT code (10 atoms): 13 s on 16 vCPUs (AMD EPYC).", "HSE06 band edges of a bulk crystal in our DFT code (36 atoms): 21 s on 60 vCPUs (AMD EPYC).", "r²SCAN+rVV10 relaxation of a slab in our DFT code, 3 runs (105 to 213 atoms): 46 to 556 s each on 16 vCPUs (AMD EPYC, Intel Xeon).", "r²SCAN+rVV10 single point of a slab in our DFT code (213 atoms): 299 s on 60 vCPUs (AMD EPYC).", "r²SCAN+rVV10 single point of a slab in our DFT code, 2 runs (105 to 108 atoms): 68 to 155 s each on 16 vCPUs (AMD EPYC)."]}